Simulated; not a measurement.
{"material": "Pm-3m BaNbO₃(111) on R-3m YOF(0001)", "family": "metals on semiconductors and insulators", "design": {"substrate": "YOF", "film": "BaNbO3", "fit": 1}, "method": "One abrupt interface between two stoichiometric slabs in vacuum, at 0 K, with the film strained to the substrate. Indices are on the axes of each space group's standard setting. Each crystal was relaxed beforehand in r²SCAN+rVV10 in VASP. The learned potential PET-MAD ranked its faces and endings, and with D3 chose the arrangement, and but for magnetic metals and some other magnets set the film's thinning and inner displacements and each slab's far face, which DFT holds as they are. r²SCAN+rVV10 in our DFT code (PAW, 480 eV, dipole correction) relaxed up to 6 Å on each side of the interface, and the same atoms of each slab alone, for up to three pairs of endings. The values are those of the pair with the highest work of separation less the cost of its two cuts, which is the potential's less what the bare slabs gain in DFT. Band edges are those of the unstrained bulk crystals in HSE06, plus any spin–orbit shift from r²SCAN in VASP, lined up by the atoms' potentials in each slab's middle, and followed to the interface along any field there.", "check_against_measurements": {"summary": "The barriers were compared with published measurements on 249 pairs, whatever face was measured and with a pair's two barriers related by its measured gap, and were 0.45 eV off for electrons and 0.53 for holes (root mean square), with the largest misses on wide gaps. Their differences between two substrates under one metal beat predicting none, though for electrons only narrowly without the gaps of over 5 eV, but those between two metals on one substrate didn't: they were 0.44 eV off against 0.38, though 70% of those measured at 0.2 eV or more had the right sign. The works were compared with those of 62 pairs, mostly from liquid drops on ceramics or glass and then raised by 28% (the median by which the solid metals' calculated surface energies exceed their liquids' measured surface tensions), and were 0.76 J/m² too high on average, most of all on nitrides, SiC and diamond, and their differences were worse than predicting none (1.04 against 0.54 J/m²). The dipole is unchecked. Where two metals' barriers were calculated to differ by 0.65 eV or more, the measured difference was typically a third of that, so a ranking of metals is the calculation's, and may not hold in real contacts. The 25 electron barriers that were calculated at 0.6 eV or less, with 1.5 eV or more for holes, were 0.5 eV too low on average. About a fifth of the library was added after this comparison: most of its magnets, ordered alloys and semimetals, every crystal of over 24 atoms, and those with Pr, Nd or a noble gas. Eleven electron barriers with those metals, seven of them Cr's, were then 0.77 eV off, or 0.43 without Cr on BN, which was 2.2 eV too low. Three more were stopped unfinished.", "properties": {"electron barrier": {"bar": "missed, with an error in a change of substrate of 0.63 eV, against a bar of 0.40 and 1.31 for predicting no change", "least_change_taken_as_resolved": "0.65 eV"}, "hole barrier": {"bar": "missed, with an error in a change of substrate of 0.80 eV, against a bar of 0.40 and 1.71 for predicting no change", "least_change_taken_as_resolved": "0.8 eV"}}, "failed": {"a barrier's change between two metals on one substrate": "an error of 0.44 eV, against a bar of 0.40 and 0.38 for predicting no change", "work of separation": "an error in a change of 1.04 J/m², against a bar of 0.45 and 0.54 for predicting no change"}}, "known_limit": "Against measurements of liquid metals on crystals with a gap, this method's works of separation did worse than predicting no change. They are those of ideal, clean faces, and can be many times the measured ones, above all on diamond, SiC and nitrides. Our DFT code often warns that a k-mesh, which is shifted off Γ, lacks the crystal's symmetry. For 107 bulk crystals with that warning, the HSE06 gaps were within 0.1 eV of VASP's. Its effect on the slabs is untested.", "warnings": ["BaNbO₃ is taken to have no magnetic order, and so has no spin here, whether or not r²SCAN would give it a moment.", "Nothing tests how far the two crystals would react in time, or whether this interface could be grown. Other faces, endings or oxygen contents can give very different values."], "caution": "Some of these results are doubtful; see the notes after them.", "substrate": {"formula": "YOF", "space_group": "R-3m", "lattice_lengths_A": [3.786, 3.786, 18.832], "face": "(0001)", "cells_in_the_ending": 1, "outer_planes_before_relaxing": "F, Y at 1.0 Å, O at 1.6 Å", "on_the_relaxed_bare_face": "each element's outermost atom lies at a depth of 0.0 Å for F, 1.1 Å for Y and 1.6 Å for O", "hse06_gap_eV": 6.66, "r2scan_rvv10_gap_without_spin_orbit_coupling_eV": 5.47, "spin_orbit_coupling_included": true, "bare_ionisation_energy_eV": 7.53, "bare_electron_affinity_eV": 0.88}, "film": {"formula": "BaNbO3", "space_group": "Pm-3m", "lattice_lengths_A": [4.087, 4.087, 4.087], "face": "(111)", "cells_in_the_ending": 1, "outer_planes_before_relaxing": "Nb, BaO₃ at 1.2 Å, Nb at 2.4 Å", "on_the_relaxed_bare_face": "each element's outermost atom lies at a depth of 0.0 Å for Nb, 0.7 Å for O and 1.0 Å for Ba", "note": "The lattice lengths are the unstrained crystal's, and the bare levels the strained film's.", "bare_work_function_eV": 4.11}, "fit": "3 cells of BaNbO₃(111) on 7 of YOF(0001), with [11-2] along [41-50], in 86.9 Å² and 201 atoms; the film is strained by +0.1% and +0.1% in the plane and +0.0% along its normal", "values": {"electron_barrier_eV": 1.67, "hole_barrier_eV": 4.99, "work_of_separation_J_per_m2": 1.0, "shortest_distance_across_A": 2.18, "interface_dipole_eV": 1.56}, "standard_errors": {}, "definitions": {"electron_barrier_eV": "The substrate's conduction edge less the Fermi level.", "hole_barrier_eV": "The Fermi level less the substrate's valence edge.", "work_of_separation_J_per_m2": "The energy to part the interface into two relaxed slabs, with the film still strained.", "shortest_distance_across_A": "The shortest distance between an atom of the substrate and one of the film.", "interface_dipole_eV": "How far joining raises the film's levels against the substrate's, from where a common vacuum level puts them."}, "search": ["the learned potential PET-MAD, with D3's dispersion, relaxed 32 placings of 2 pairs of endings, and has a work of separation of 1.10 J/m² for this one", "YOF ends, before relaxing and in one cell of its face, in F, Y at 1.0 Å, O at 1.6 Å", "BaNbO₃ ends, before relaxing and in one cell of its face, in Nb, BaO₃ at 1.2 Å, Nb at 2.4 Å"], "other_endings": ["in the same DFT with BaNbO₃ ending in BaO₃, Nb at 1.2 Å, BaO₃ at 2.4 Å, which ranks 0.65 J/m² behind: electron barrier 1.16 eV, hole barrier 5.50 eV, dipole +0.03 eV and work of separation 0.33 J/m², with a bare work function of 2.06 eV for BaNbO₃ and Ba–F nearest across (its joined cell's furthest atom, of Nb, moved 0.25 Å)"], "bonding": "shortest distance across 2.18 Å (Nb–F, the film's atom first); contacts within 1.17 times their covalent radii and 0.7 Å of both atoms' shortest: Nb–F 3.5 per nm² at 2.18–2.20 Å, Ba–F 3.5 per nm² at 2.57–2.59 Å", "structure": {"cell_A": [[-1.893, 9.836, 0.0], [-7.572, -6.558, 0.0], [0.0, 0.0, 43.2]], "symbols": "F Y O O Y F F Y O O Y F F Y O O Y F F Y O O Y F F Y O O Y F F Y O O Y F F Y O O Y F F Y O O Y F F Y O O Y F F Y O O Y F F Y O O Y F F Y O O Y F F Y O O Y F F Y O O Y F F Y O O Y F F Y O O Y F F Y O O Y F F Y O O Y F F Y O O Y F F Y O O Y F F Y O O Y F Ba O O O Nb Ba O O O Nb Ba O O O Nb Ba O O O Nb Ba O O O Nb Ba O O O Nb Ba O O O Nb Ba O O O Nb Ba O O O Nb Ba O O O Nb Ba O O O Nb Ba O O O Nb Ba O O O Nb Ba O O O Nb Ba O O O Nb", "substrate_atoms": 126, "positions_from_the_learned_potential_A": [[-3.78, -2.18, 6.58], [-5.68, -1.09, 7.65], [-5.68, -3.28, 8.22], [-5.68, -1.09, 9.9], [-7.57, 0.0, 10.47], [-3.79, -2.19, 11.52], [-3.79, -0.0, 12.88], [-3.79, -2.19, 13.93], [-5.68, -1.09, 14.48], [-3.79, -2.19, 16.2], [-5.68, -1.09, 16.76], [-5.68, -3.28, 17.8], [-5.67, -1.09, 19.2], [-7.56, -0.01, 20.18], [-3.79, -2.21, 20.77], [-3.69, -0.07, 22.52], [-3.83, -2.24, 23.03], [-5.61, -1.05, 24.28], [-5.68, 1.1, 6.58], [-7.57, 2.19, 7.65], [-7.57, 0.0, 8.22], [-7.57, 2.19, 9.9], [-0.0, 0.0, 10.47], [-5.68, 1.09, 11.52], [-5.68, 3.28, 12.88], [-5.68, 1.09, 13.93], [-7.57, 2.19, 14.48], [-5.68, 1.09, 16.2], [-7.57, 2.19, 16.76], [-7.57, 0.0, 17.8], [-7.58, 2.17, 19.22], [-7.57, -6.53, 20.18], [-5.66, 1.04, 20.8], [-5.78, 3.22, 22.5], [-5.58, 1.02, 23.0], [-6.88, 1.38, 24.85], [-1.89, 1.1, 6.58], [-3.79, 2.19, 7.65], [-3.78, 0.0, 8.22], [-3.79, 2.19, 9.9], [-5.68, 3.28, 10.47], [-1.89, 1.09, 11.52], [-1.89, 3.28, 12.88], [-1.89, 1.09, 13.93], [-3.79, 2.19, 14.48], [-1.89, 1.09, 16.2], [-3.79, 2.19, 16.76], [-3.79, 0.0, 17.8], [-3.79, 2.18, 19.23], [-5.71, 3.26, 20.17], [-1.87, 1.13, 20.8], [-1.89, 3.39, 22.5], [-1.91, 1.21, 23.01], [-3.79, 2.19, 24.03], [-3.78, 4.38, 6.58], [-5.68, 5.46, 7.65], [-5.68, 3.28, 8.22], [-5.68, 5.47, 9.9], [-5.68, -3.28, 10.47], [-3.79, 4.37, 11.52], [-3.79, 6.56, 12.88], [-3.79, 4.37, 13.93], [-5.68, 5.46, 14.48], [-3.79, 4.37, 16.2], [-5.68, 5.46, 16.76], [-5.68, 3.28, 17.8], [-5.68, 5.46, 19.2], [-5.68, -3.28, 20.15], [-3.84, 4.38, 20.79], [-3.76, 6.59, 22.58], [-3.89, 4.31, 22.99], [-5.66, 5.38, 24.25], [-7.57, 4.38, 6.58], [-7.57, -4.37, 7.65], [-9.46, 3.28, 8.22], [-7.57, -4.37, 9.9], [-1.89, 3.28, 10.47], [-7.57, 4.37, 11.52], [-5.68, -3.28, 12.88], [-7.57, 4.37, 13.93], [-7.57, -4.37, 14.48], [-7.57, 4.37, 16.2], [-7.57, -4.37, 16.76], [-9.47, 3.28, 17.8], [-7.58, -4.36, 19.2], [-1.9, 3.31, 20.18], [-7.58, 4.38, 20.76], [-5.71, -3.29, 22.54], [-7.56, 4.41, 23.02], [-7.84, -4.23, 24.43], [-7.57, -2.18, 6.58], [-1.89, 5.46, 7.65], [-1.89, 3.28, 8.22], [-1.89, 5.47, 9.9], [-3.79, 6.56, 10.47], [-7.57, -2.19, 11.52], [-7.57, -0.0, 12.88], [-7.57, -2.19, 13.93], [-1.89, 5.46, 14.48], [-7.57, -2.19, 16.2], [-1.89, 5.46, 16.76], [-1.89, 3.28, 17.8], [-1.91, 5.49, 19.23], [-3.81, 6.56, 20.18], [-7.56, -2.17, 20.75], [-7.62, 0.01, 22.58], [-7.53, -2.18, 23.02], [-2.89, 5.17, 24.85], [-1.89, 7.65, 6.58], [-1.89, -1.09, 7.65], [-3.78, 6.56, 8.22], [-1.89, -1.09, 9.9], [-3.79, 0.0, 10.47], [-1.89, 7.65, 11.52], [-1.89, 9.84, 12.88], [-1.89, 7.65, 13.93], [-1.89, -1.09, 14.48], [-1.89, 7.65, 16.2], [-1.89, -1.09, 16.76], [-3.79, 6.56, 17.8], [-1.88, -1.09, 19.23], [-3.76, -0.02, 20.18], [-1.9, 7.67, 20.81], [-9.44, 3.28, 22.59], [-1.9, 7.67, 22.98], [-1.57, -0.2, 24.82], [-3.15, -1.15, 36.62], [-6.74, -4.58, 36.25], [-2.17, 1.83, 36.24], [-2.43, 9.14, 36.25], [-3.78, 2.13, 35.42], [-0.63, 1.04, 34.21], [-4.44, -2.18, 33.92], [-3.51, 8.08, 33.93], [-3.39, 0.47, 33.93], [-3.15, -1.15, 32.91], [-3.78, 2.13, 31.65], [-1.89, -0.06, 31.65], [-4.73, -0.61, 31.65], [-0.94, 2.67, 31.65], [-0.64, 1.04, 30.49], [-3.16, -1.14, 29.38], [-6.95, -4.44, 29.32], [-2.2, 1.56, 29.24], [-2.24, 9.24, 29.31], [-3.77, 2.14, 28.01], [-0.64, 1.1, 26.97], [-4.38, -2.25, 26.97], [-3.46, 7.98, 26.93], [-3.54, 0.52, 26.74], [-3.08, -1.21, 26.06], [-6.93, 3.23, 36.62], [-2.95, 6.35, 36.25], [-5.96, 6.2, 36.24], [-4.33, 3.68, 36.25], [-5.68, -3.33, 35.42], [-4.41, 5.41, 34.21], [-8.23, 2.19, 33.92], [-5.41, 2.61, 33.93], [-7.18, 4.84, 33.93], [-6.94, 3.22, 32.91], [-5.67, -3.34, 31.65], [-5.67, 4.31, 31.65], [-8.51, 3.77, 31.65], [-4.73, 7.04, 31.65], [-4.41, 5.4, 30.49], [-6.93, 3.22, 29.39], [-3.14, 6.46, 29.31], [-5.97, 5.94, 29.32], [-4.09, 3.78, 29.24], [-5.67, -3.34, 28.17], [-4.45, 5.36, 26.97], [-8.36, 2.18, 26.91], [-5.29, 2.74, 26.74], [-7.27, 4.82, 26.98], [-7.02, 3.17, 26.08], [-1.25, 4.32, 36.62], [-4.85, 0.88, 36.25], [-7.85, 0.73, 36.24], [-6.22, -1.79, 36.25], [-1.89, 7.6, 35.42], [-6.31, -0.06, 34.21], [-2.55, 3.29, 33.92], [-7.3, -2.85, 33.93], [-1.5, 5.94, 33.93], [-1.26, 4.31, 32.91], [-1.89, 7.59, 31.65], [-7.57, -1.15, 31.65], [-2.84, 4.86, 31.65], [-6.62, 1.58, 31.65], [-6.3, -0.05, 30.49], [-1.27, 4.3, 29.38], [-5.06, 1.04, 29.24], [-7.86, 0.51, 29.31], [-5.99, -1.68, 29.32], [-1.9, 7.58, 28.18], [-6.25, -0.08, 26.98], [-2.49, 3.14, 26.77], [-7.24, -2.76, 26.97], [-1.46, 6.0, 26.95], [-1.21, 4.39, 26.04]], "relaxed_positions_A": [[-3.78, -2.18, 6.58], [-5.68, -1.09, 7.65], [-5.68, -3.28, 8.22], [-5.68, -1.09, 9.9], [-7.57, 0.0, 10.47], [-3.79, -2.19, 11.52], [-3.79, 0.0, 12.88], [-3.79, -2.19, 13.93], [-5.68, -1.09, 14.48], [-3.79, -2.19, 16.2], [-5.68, -1.09, 16.76], [-5.68, -3.28, 17.8], [-5.66, -1.1, 19.14], [-7.56, 0.0, 20.21], [-3.77, -2.22, 20.74], [-3.67, -0.07, 22.46], [-3.81, -2.26, 23.05], [-5.62, -1.11, 24.09], [-5.68, 1.1, 6.58], [-7.57, 2.19, 7.65], [-7.57, 0.0, 8.22], [-7.57, 2.19, 9.9], [-0.0, 0.0, 10.47], [-5.68, 1.09, 11.52], [-5.68, 3.28, 12.88], [-5.68, 1.09, 13.93], [-7.57, 2.19, 14.48], [-5.68, 1.09, 16.2], [-7.57, 2.19, 16.76], [-7.57, 0.0, 17.8], [-7.57, 2.17, 19.16], [-7.58, -6.55, 20.21], [-5.64, 1.04, 20.76], [-5.79, 3.21, 22.46], [-5.56, 1.02, 23.02], [-6.44, 1.37, 25.03], [-1.89, 1.1, 6.58], [-3.79, 2.19, 7.65], [-3.78, 0.0, 8.22], [-3.79, 2.19, 9.9], [-5.68, 3.28, 10.47], [-1.89, 1.09, 11.52], [-1.89, 3.28, 12.88], [-1.89, 1.09, 13.93], [-3.79, 2.19, 14.48], [-1.89, 1.09, 16.2], [-3.79, 2.19, 16.76], [-3.79, 0.0, 17.8], [-3.78, 2.18, 19.16], [-5.72, 3.25, 20.2], [-1.87, 1.14, 20.76], [-1.89, 3.4, 22.46], [-1.89, 1.22, 23.02], [-3.78, 2.18, 23.96], [-3.78, 4.38, 6.58], [-5.68, 5.46, 7.65], [-5.68, 3.28, 8.22], [-5.68, 5.47, 9.9], [-5.68, -3.28, 10.47], [-3.79, 4.37, 11.52], [-3.79, 6.56, 12.88], [-3.79, 4.37, 13.93], [-5.68, 5.46, 14.48], [-3.79, 4.37, 16.2], [-5.68, 5.46, 16.76], [-5.68, 3.28, 17.8], [-5.69, 5.45, 19.14], [-5.68, -3.28, 20.18], [-3.85, 4.37, 20.76], [-3.72, 6.55, 22.54], [-3.9, 4.3, 23.02], [-5.72, 5.41, 24.1], [-7.57, 4.38, 6.58], [-7.57, -4.37, 7.65], [-9.46, 3.28, 8.22], [-7.57, -4.37, 9.9], [-1.89, 3.28, 10.47], [-7.57, 4.37, 11.52], [-5.68, -3.28, 12.88], [-7.57, 4.37, 13.93], [-7.57, -4.37, 14.48], [-7.57, 4.37, 16.2], [-7.57, -4.37, 16.76], [-9.47, 3.28, 17.8], [-7.58, -4.36, 19.14], [-1.9, 3.32, 20.2], [-7.61, 4.36, 20.74], [-5.68, -3.29, 22.44], [-7.62, 4.42, 23.05], [-7.61, -4.32, 24.11], [-7.57, -2.18, 6.58], [-1.89, 5.46, 7.65], [-1.89, 3.28, 8.22], [-1.89, 5.47, 9.9], [-3.79, 6.56, 10.47], [-7.57, -2.19, 11.52], [-7.57, 0.0, 12.88], [-7.57, -2.19, 13.93], [-1.89, 5.46, 14.48], [-7.57, -2.19, 16.2], [-1.89, 5.46, 16.76], [-1.89, 3.28, 17.8], [-1.91, 5.47, 19.16], [-3.79, 6.54, 20.21], [-7.56, -2.15, 20.73], [-7.6, 0.05, 22.52], [-7.51, -2.17, 23.05], [-3.14, 4.82, 25.04], [-1.89, 7.65, 6.58], [-1.89, -1.09, 7.65], [-3.78, 6.56, 8.22], [-1.89, -1.09, 9.9], [-3.79, 0.0, 10.47], [-1.89, 7.65, 11.52], [-1.89, 9.84, 12.88], [-1.89, 7.65, 13.93], [-1.89, -1.09, 14.48], [-1.89, 7.65, 16.2], [-1.89, -1.09, 16.76], [-3.79, 6.56, 17.8], [-1.88, -1.09, 19.16], [-3.74, -0.03, 20.2], [-1.89, 7.65, 20.77], [-9.5, 3.22, 22.53], [-1.89, 7.65, 23.01], [-1.78, 0.22, 25.01], [-3.16, -1.13, 36.74], [-6.75, -4.57, 36.38], [-2.18, 1.84, 36.37], [-2.45, 9.16, 36.37], [-3.79, 2.14, 35.55], [-0.64, 1.05, 34.34], [-4.45, -2.16, 34.05], [-3.52, 8.09, 34.06], [-3.4, 0.49, 34.06], [-3.16, -1.14, 33.04], [-3.79, 2.14, 31.78], [-1.9, -0.05, 31.78], [-4.74, -0.59, 31.78], [-0.95, 2.69, 31.78], [-0.63, 1.05, 30.6], [-3.18, -1.13, 29.55], [-6.96, -4.42, 29.41], [-2.23, 1.56, 29.38], [-2.23, 9.25, 29.42], [-3.79, 2.15, 28.18], [-0.59, 1.12, 27.13], [-4.36, -2.24, 27.02], [-3.44, 8.06, 27.02], [-3.63, 0.51, 26.96], [-3.06, -1.14, 26.16], [-6.94, 3.24, 36.74], [-2.96, 6.36, 36.38], [-5.97, 6.21, 36.37], [-4.34, 3.69, 36.37], [-5.69, -3.32, 35.55], [-4.42, 5.42, 34.34], [-8.24, 2.21, 34.05], [-5.42, 2.63, 34.06], [-7.19, 4.86, 34.06], [-6.95, 3.23, 33.04], [-5.69, -3.33, 31.78], [-5.69, 4.32, 31.78], [-8.52, 3.78, 31.78], [-4.74, 7.06, 31.78], [-4.43, 5.42, 30.6], [-6.93, 3.24, 29.55], [-3.16, 6.49, 29.42], [-6.0, 5.95, 29.42], [-4.07, 3.78, 29.38], [-5.68, -3.32, 28.23], [-4.5, 5.43, 27.13], [-8.29, 2.16, 27.04], [-5.29, 2.81, 26.98], [-7.3, 4.83, 27.03], [-7.0, 3.16, 26.15], [-1.26, 4.33, 36.74], [-4.86, 0.9, 36.38], [-7.86, 0.75, 36.37], [-6.23, -1.77, 36.37], [-1.9, 7.61, 35.55], [-6.32, -0.04, 34.34], [-2.56, 3.3, 34.05], [-7.31, -2.84, 34.06], [-1.51, 5.95, 34.06], [-1.27, 4.33, 33.04], [-1.9, 7.6, 31.78], [-7.58, -1.14, 31.78], [-2.85, 4.87, 31.78], [-6.63, 1.59, 31.78], [-6.32, -0.05, 30.6], [-1.27, 4.31, 29.54], [-5.08, 1.07, 29.38], [-7.88, 0.51, 29.43], [-5.99, -1.68, 29.41], [-1.9, 7.6, 28.3], [-6.28, -0.12, 27.12], [-2.46, 3.12, 26.99], [-7.26, -2.72, 27.01], [-1.52, 6.01, 27.06], [-1.3, 4.41, 26.15]], "largest_force_eV_per_A": 0.075}, "notes_on_the_results": {"warnings": ["The joined cell has rearranged, moving an atom of F in YOF by 1.7 Å, and another search could end elsewhere.", "The crystals have begun to react or mix, and the values include that. These atoms have lost at least half of their shortest bonds to their own crystal, and are bonded to the other: 3 F of YOF (from Y to Nb)."]}, "run_times": ["structure search with the learned potential PET-MAD and D3 (201 atoms): 409 s on 16 vCPUs (AMD EPYC).", "r²SCAN+rVV10 potentials and edges of a bulk crystal in our DFT code (6 atoms): 11 s on 16 vCPUs (AMD EPYC).", "HSE06 band edges of a bulk crystal in our DFT code (6 atoms): 9 s on 16 vCPUs (AMD EPYC).", "r²SCAN+rVV10 relaxation of a slab in our DFT code, 5 runs (75 to 201 atoms): 101 to 1,157 s each on 16 vCPUs (Intel Xeon).", "r²SCAN+rVV10 single point of a slab in our DFT code, 2 runs (201 atoms): 288 to 308 s each on 60 vCPUs (AMD EPYC, Intel Xeon).", "r²SCAN+rVV10 single point of a slab in our DFT code, 3 runs (75 to 126 atoms): 84 to 178 s each on 16 vCPUs (Intel Xeon)."]}